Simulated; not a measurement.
{"film": "amorphous In–Ga–Zn oxide (In:Ga:Zn = 2:3:1)", "defect": "an added N₂ molecule", "series": "N₂ molecules in amorphous In–Ga–Zn oxide (In:Ga:Zn = 2:3:1), from site to site", "method": "Plane-wave PAW DFT in our DFT code, at the one k-point (¼, ¼, ¼) and at the film's own fixed lattice. r²SCAN found the structures, with the middle of a smooth cutoff at 330 eV in the searches and then at 540 eV. HSE06, DD-PBE0 and HISS are single points at those structures, at 510 eV. DD-PBE0 has 1/ε∞ = 0.282 of exact exchange, by the film's calculated ε∞, and HISS is a double range-separated hybrid. An even number of electrons was relaxed without spin, and then tested for a lower magnetic state in r²SCAN, but not in the hybrids. \"HSE06, relaxed\" is no single point, but has each structure converged again in HSE06. At each charge DFT relaxed starting structures about the site. Where a first round of those gave a form of the wanted sort, with an even number of electrons, a learned potential proposed more. The lowest form of that sort was taken, which needn't be the lowest in the cell. Where hops were searched, it then settled, step by step, into any lower minimum that it reaches with its charge kept, either over less than 0.2 eV or, if that minimum is no hop away, by a way no higher than its lowest hop. The film wasn't annealed about it. Only whole, neutral N₂ was searched. The first starts lay within about 3.5 Å of the chosen O, and were followed wherever they relaxed to. No dispersion correction was added, which would lower a molecule's energy in the film. Its turning and rattling are treated as harmonic vibrations, which is crude in a wide void. A formation energy counts from the free molecule at rest. The edges are from a 2×2×2 mesh through Γ. Electrons that spread over more than a quarter of the atoms are the band's, and give no value. Atoms' charges and spins, lengths and harmonic wavenumbers are r²SCAN's, the last with all but the defect's own atoms held. A free energy adds the ideal gases, those atoms' modes and an O₂'s spin states, less the chosen O's three modes for each O of the film that those atoms include or replace, and no other change in the film's vibrations or edges. To see whether the glass itself had relaxed, each of r²SCAN's forms was undone and relaxed, which can miss a gain. A form one hop away wasn't, and may include one. It's the end of a hop that was recorded, and others may end lower. In, Ga and Zn count as bonded to O, F or N within 2.65, 2.35 and 2.5 Å, and to Cl within 0.35 more. Two anions are bonded within 2.1 Å, or 2.3 with Cl. A metal's count of O leaves out an added O₂. Its bond to O is broken or made if it passes that length by 0.15 Å on both sides. Coordinates are in Å from the middle of the defect's anions, or from the O that has most of a lone hole, as are a form's distances to the chosen site and to other forms. The film's change leaves out any atom that is added or taken out, with its bonds.", "film's_making": "The film is modelled by 8 cubic, periodic and stoichiometric cells of 174 atoms, with no surface and no hydrogen of their own. A learned potential cooled each from a melt, at 10 K/ps from 1,900 to 700 K, at no pressure. r²SCAN relaxed the cells to zero pressure, though a cube keeps a shear stress of about 1 GPa, and aged them: it put a vacancy (neutral, and +2) or a proton at each O, or a hydride beside each metal atom, relaxed, undid that and relaxed again, and kept any form that was over 0.04 eV lower with no O–O or metal–metal bond. A wider search can still find lower ones. A sputtered or ALD film isn't made so, and its structure may differ.", "known_errors": "At 30 sites of ten such defects in three compositions, r²SCAN's search was repeated with up to twice the starts and other random shakes. Of their 55 forms, 51 kept their energy within 0.05 eV. The other four differed by 0.3 to 0.5 eV (20 to 35% of r²SCAN's mean gap), two each way, so a search can miss a lower form. In cells four times as large, relaxed again in r²SCAN at the lower cutoff and with no new search, 55 formation energies moved by 0.13 eV, and 39 levels by 0.12 (root mean squares; both about 9% of that gap). Those of charged added O, of two holes and of two trapped electrons moved by up to 0.5. At the same structures, 16 r²SCAN levels differed in VASP by 0.04 eV, and 47 formation energies by 0.08 (root mean squares; 3 and 6% of that gap).", "lab_check": "No energy or level of this defect in an amorphous film was compared with a measurement, so those and their trends with composition are unchecked.", "cell": {"atoms": "In24 Ga36 Zn12 O102", "side_Å": 12.95, "film's_density_g/cm³": 5.81}, "site": "cell 5, site 73, an O that was chosen beside its cell's widest void", "cell's_gap_eV": {"r²SCAN": 1.56, "HSE06": 2.67, "DD-PBE0": 3.69, "HISS": 3.62, "HSE06, relaxed": 2.74}, "charges": [{"charge": "0", "starting_structures": "27", "it_is": "an N₂ molecule", "bonds": ["N–N at 1.095 Å"], "its_anions": [{"atom": "N", "its_metals_(and_how_many_O_each_has)": "none", "Bader_charge_e": -0.06}, {"atom": "N", "its_metals_(and_how_many_O_each_has)": "none", "Bader_charge_e": -0.06}], "from_the_chosen_site_Å": 2.4, "film's_change": {"furthest_move": "O by 0.33 Å", "bonds_broken": "1 In–O", "bonds_made": "1 In–O"}, "atoms_within_3.5_Å_xyz": "N -0.40 0.07 -0.36; N 0.40 -0.07 0.36; O -0.21 -1.80 -2.05; O -0.18 2.31 1.47; O 0.96 0.97 -2.46; Ga -2.28 -0.92 1.38; O -0.78 -1.11 2.48; Ga 1.63 1.88 1.63; O -2.76 0.83 0.78; O -1.88 -2.34 0.21; O 1.46 -2.63 0.49; Ga 2.45 1.40 -1.20; O 2.91 0.86 0.54; Ga -2.01 -1.84 -1.57; Ga 0.45 -2.42 2.05; O -1.35 2.55 -1.46; Ga 1.31 -0.89 -2.82; O 1.55 2.92 -0.34; Ga -0.31 3.33 -0.14; Ga 0.82 -3.16 -1.20", "its_own_atoms'_wavenumbers_cm⁻¹": [2371, 283, 262, 223, 211, 128], "formation_energy_eV": {"r²SCAN": 1.27, "HSE06": 1.69, "DD-PBE0": 1.68, "HISS": 1.68, "HSE06, relaxed": 1.69}, "to_add_for_a_free_energy_eV": {"against": "1 bar of N₂", "100 °C": 0.62}}], "note_on_the_runs": "A run of rough relaxations has up to four, with the time of all and the steps of the longest.", "run_times": ["rough r²SCAN relaxations of a search, in our DFT code, 9 runs (174 to 176 atoms): 76 to 1,734 s each on 4 vCPUs (AMD EPYC, Intel Xeon).", "relaxations with a learned potential, and not DFT (176 atoms): 10 s on one shared H100.", "r²SCAN relaxation and single point, in our DFT code, 2 runs (174 to 176 atoms): 273 to 610 s each on 8 vCPUs (AMD EPYC, Intel Xeon).", "single points in HSE06, DD-PBE0, HISS, with the search for lower states, in our DFT code, 2 runs (174 to 176 atoms): 736 to 2,368 s each on 16 vCPUs (AMD EPYC, Intel Xeon).", "HSE06 relaxation and single point, in our DFT code, 2 runs (174 to 176 atoms): 490 to 868 s each on 16 vCPUs (AMD EPYC, Intel Xeon).", "r²SCAN force constants by finite differences, in our DFT code, 2 runs (174 to 176 atoms): 261 to 840 s each on 8 vCPUs (AMD EPYC, Intel Xeon).", "the molecule N₂ in each method, with its modes, in our DFT code (2 atoms): 356 s on 8 vCPUs (Intel Xeon).", "single points in r²SCAN, HSE06, DD-PBE0, HISS, with the search for lower states, in our DFT code (174 atoms): 2,927 s on 32 vCPUs (AMD EPYC).", "single points in HSE06, with the search for lower states, in our DFT code (174 atoms): 46 s on one H100."]}